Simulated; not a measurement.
{"reaction": "BBr3 + (CH3)2NNH2 → BBr2NHN(CH3)2 + HBr", "what": "Protolysis in the gas: the CH3N(CH3)NH of (CH3)2NNH2 takes the place of Br on B, and that leaves with its H.", "about": "One reaction of two uncharged molecules in the gas. The first is a precursor for atomic layer or chemical vapour deposition, a fragment of one or the product of its earlier exchanges, and the other a co-reactant, etchant, by-product or radical that it may meet. Such reactions run where doses overlap, and are only analogues of those on a surface. The reaction was listed by rule, so the same pair may react faster in another way, and its molecules may never have been made. Each is taken as a monomer, though some, such as BH3 and many of Al's, dimerise. Formulas show which atoms are joined, and no multiple bonds.", "method": {"program": "PySCF 2.15.1, in Gaussian basis sets with density fitting. Elements beyond Kr have scalar-relativistic core potentials, and lighter ones no relativity.", "search": "The learned potential OrbMol-v2 searched each molecule's shapes, conformers and spins. It sought the path from random guesses with the bonds half made, and by drawing the free molecules together, and followed each saddle down on both sides. Isomers of one complex are taken to interconvert freely.", "structures": "The lowest few forms of each molecule and the lowest path's saddles were relaxed in ωB97X-D3(BJ), in def2-TZVP with def2-SVP on C and H. So were that path's intermediates, and the reactants' complex and the deepest one where the potential binds them by over 34 kJ/mol, in one whole spin. That functional also gave the harmonic vibrations (by finite differences), the dipoles, the Mayer bond orders and the Hirshfeld charges, whose free atoms are spherical, spin-restricted Hartree–Fock ones.", "energies": "Single points on those structures in def2-TZVPD, with no counterpoise correction. ωB97M-V is the main method, and each molecule has the spin that is lowest in it. Open shells are unrestricted, and so is a singlet saddle, pair's complex or molecule with a partly filled d shell, where ωB97X-D3(BJ) finds that lower. Those states were tested for stability only in that functional, from which the others start. The d⁰ molecules of Cr, Ru and Os were tested too, unless a doubt says otherwise, but are taken as open shells only where all four functionals prefer that by 8 kJ/mol or more, since exact exchange favours it. Other singlet molecules are restricted and untested. r²SCAN has no exact exchange, and usually puts barriers too low. Spin–orbit coupling is left out, but for the levels of free O, OH and halogen atoms, which are from separate first-order PBE0 runs in our DFT code.", "CCSD(T)": "On restricted Hartree–Fock orbitals with a frozen core, in def2-TZVPP, plus MP2's change on going to def2-QZVPP. It isn't extrapolated to a complete basis. Transition metals' outer s and p shells, and the d shells of Ga to Br and In to I, are correlated in these valence bases with no counterpoise correction, which overbinds their saddles and complexes (by up to 26 kJ/mol, or 39%, in a few tests in MP2).", "thermal_terms": "Ideal gases at 1 bar, of rigid rotors with unscaled harmonic vibrations, each in one conformer. The entropy of modes under about 100 cm⁻¹ is damped by Grimme's formula. All the methods share these terms.", "rates": "Transition-state theory from the free reactants over each saddle, with Eckart's tunnelling. That is in series with their meeting, as hard spheres 5 Å across, and with the products' parting, by detailed balance with such a meeting (or for a single product, with its falling apart at kT/h). They're forward rates, in the limit of high pressure, with any complex in a steady state. An error of 10 kJ/mol changes one eightfold at 300 °C. The shared entropies' error can be tenfold too, and isn't in the spread."}, "known_errors": ["Against measurements on small molecules, ωB97M-V missed three of our five marks. Its reaction enthalpies are off by 7 kJ/mol on average (8%) in 27 cases with no transition metal, which passed, and by 20 (24%) in 14 with one, which missed. Its 16 rates of abstraction are off threefold on average, which passed. Its 12 other rates are off twentyfold, and their changes between like cases by 106%, which missed. The worst are its only two of transition metals: Ti(NMe2)4 with NH3 is ten million times too slow, for no known reason, and Fe(CO)4 with H2, which changes spin, 20,000 times too fast. Its 20 activation energies are off by 7 kJ/mol (42%), which missed. In that order CCSD(T), which lacks that Ti case, is off by 6%, 16%, elevenfold, eightfold and 21%. Four more cases have no calculated rate. Nearly all the rates are of silanes and germanes, and none is of Mo, W, Ru, Rh or Ir, nor of an exchange between centres, a silylation, an addition to an oxo or a transfer of O.", "In 47 random cases with a rate, most of them small, a separate search from other random starts gave one over ten times higher in 1 (2%), by 300,000 times, and over ten times lower in 2.", "DFT refines only the potential's lowest saddle for a stage, unless that fails. "], "molecules": {"BBr3": {"spin": "singlet", "reacting_bonds": ["B–Br 1.89 Å, order 1.38"], "charges_e": ["B +0.09"], "dipole_D": 0.0, "symmetry_number": 6}, "(CH3)2NNH2": {"spin": "singlet", "reacting_bonds": ["H–N 1.01 Å, order 0.99"], "dipole_D": 1.7, "symmetry_number": 1}, "BBr2NHN(CH3)2": {"spin": "singlet", "reacting_bonds": ["B–N 1.39 Å, order 1.52"], "charges_e": ["B +0.12"], "dipole_D": 3.83, "symmetry_number": 1}, "HBr": {"spin": "singlet", "reacting_bonds": ["H–Br 1.42 Å, order 0.99"], "dipole_D": 0.95, "symmetry_number": 1}}, "reaction_enthalpy_at_298_K_kJ_mol": {"ωB97M-V": -75.5, "PW6B95-D3(BJ)": -70.9, "PBE0-D3(BJ)": -70.6, "r²SCAN-D4": -69.5, "CCSD(T)": -72.1, "range": "6.0 kJ/mol, 8% of their mean size", "signs": "agree"}, "of_which_zero_point_kJ_mol": -9.4, "reaction_entropy_at_298_K_J_mol_K": -21.9, "ωB97M-V_reaction_free_energy_at_1_bar_kJ_mol": {"100 °C": -66.8, "200 °C": -63.8, "300 °C": -60.8, "400 °C": -57.8}, "paths": [{"whole_spin": "singlet", "tries": 200, "path": "The lowest found. A lower one may exist.", "stages": [{"saddle_between": "the reactants' complex and the products' complex, by descents on the potential, whose saddle is like this one", "imaginary_mode_cm-1": "410i", "enthalpy_over_the_free_reactants_at_298_K_kJ_mol": {"ωB97M-V": -10.9, "PW6B95-D3(BJ)": -5.7, "PBE0-D3(BJ)": -19.6, "r²SCAN-D4": -20.4, "CCSD(T)": -7.7, "range": "14.7 kJ/mol, 114% of their mean size", "signs": "agree"}, "of_which_zero_point_kJ_mol": -3.0, "entropy_at_298_K_J_mol_K": -174.4, "parting": ["B–Br 2.94 Å, order 0.28", "H–N 1.16 Å, order 0.56"], "forming": ["B–N 1.52 Å, order 1.03", "H–Br 1.84 Å, order 0.48"], "charge_on_the_first_reactants_atoms_e": -0.32, "structure_Å": "Br 0.00 0.00 0.00; B 1.75 -0.45 0.56; Br 2.70 -1.92 -0.12; Br 3.29 1.85 -0.41; C 3.97 0.63 3.35; H 4.46 1.29 2.63; H 4.74 0.11 3.94; H 3.34 1.23 4.04; N 3.20 -0.38 2.63; C 2.52 -1.33 3.50; H 1.80 -0.83 4.18; H 1.99 -2.08 2.90; H 3.28 -1.84 4.11; N 2.24 0.27 1.80; H 2.76 1.09 1.18; H 1.48 0.70 2.33"}], "lowest_complexes_found": [{"what": "the reactants' complex", "enthalpy_over_the_free_reactants_at_298_K_kJ_mol": {"ωB97M-V": -146.8, "PW6B95-D3(BJ)": -135.7, "PBE0-D3(BJ)": -143.3, "r²SCAN-D4": -134.9, "range": "11.9 kJ/mol, 8% of their mean size", "signs": "agree"}, "entropy_at_298_K_J_mol_K": -191.5, "parting": ["B–Br 2.00 Å, order 1.13", "H–N 1.02 Å, order 0.96"], "forming": ["B–N 1.64 Å, order 0.84; summed over that group's 2 donor atoms, 0.89", "H–Br 2.63 Å, order 0.04"], "charge_on_the_first_reactants_atoms_e": -0.37}]}], "rates": {"°C": [100, 200, 300, 400], "log10_rate_constant_cm3_per_molecule_and_s": {"ωB97M-V": [-14.1, -14.4, -14.6, -14.7], "PW6B95-D3(BJ)": [-14.9, -15.0, -15.0, -15.1], "PBE0-D3(BJ)": [-12.9, -13.4, -13.8, -14.0], "r²SCAN-D4": [-12.8, -13.4, -13.7, -13.9], "CCSD(T)": [-14.6, -14.8, -14.9, -14.9], "range": [2.1, 1.6, 1.3, 1.2]}, "ωB97M-V_log10_chance_per_collision": [-4.6, -5.0, -5.2, -5.3], "ωB97M-V_limited_at_300_°C_by": "a saddle", "ωB97M-V_tunnelling_factor_at_the_highest_saddle": [1.0, 1.0, 1.0, 1.0]}, "doubts": ["Some of these results are doubtful; see the notes after them."], "notes_on_the_results": {"doubts": ["Its highest saddle lies below the free reactants in electronic energy, where transition-state theory overstates the rate. No barrier was sought on the way into the complex before it."]}, "run_times": ["search over shapes, conformers and spins, with the learned potential OrbMol-v2, 4 runs (2 to 14 atoms): 14 to 39 s each on 4 vCPUs (AMD EPYC, Intel Xeon).", "ωB97X-D3(BJ) relaxations and vibrations, and single points in four functionals, in PySCF, 2 runs (4 to 14 atoms): 130 to 965 s each on 8 vCPUs (AMD EPYC).", "ωB97X-D3(BJ) relaxations and vibrations, and single points in four functionals, in PySCF, 2 runs (2 to 12 atoms): 10 to 291 s each on 4 vCPUs (AMD EPYC).", "search for a reaction's path, with the learned potential OrbMol-v2, 2 runs (16 atoms): 293 to 749 s each on 16 vCPUs (AMD EPYC).", "ωB97X-D3(BJ) saddle search and vibrations, and single points in four functionals, in PySCF (16 atoms): 1,055 s on 16 vCPUs (AMD EPYC).", "ωB97X-D3(BJ) relaxation of a complex, its vibrations, and single points in four functionals, in PySCF (16 atoms): 807 s on 16 vCPUs (AMD EPYC).", "CCSD(T) in a triple-zeta basis, and MP2 in that and a quadruple-zeta one, in PySCF, 2 runs (14 to 16 atoms): 1,765 to 5,093 s each on 32 vCPUs (AMD EPYC).", "CCSD(T) in a triple-zeta basis, and MP2 in that and a quadruple-zeta one, in PySCF, 2 runs (4 to 12 atoms): 186 to 357 s each on 8 vCPUs (AMD EPYC).", "CCSD(T) in a triple-zeta basis, and MP2 in that and a quadruple-zeta one, in PySCF (2 atoms): 6 s on 4 vCPUs (AMD EPYC)."]}